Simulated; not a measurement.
{"series": "Paramagnetic pairs with Hf on a site of Zr in monoclinic ZrO₂, at the charge 0", "what_changes": "its partner (a small v is a vacancy)", "about": "These values are gathered from the members' own records, and the series may have further members that aren't given here. A pair of members is compared in the methods that have both. The methods disagree on it if two put it in opposite orders, each by more than any stated margin, and it's otherwise too close to tell if one is within that margin. Signs are counted likewise. A percentage is null where the mean size is within the margin. Agreement between methods doesn't show that they're right.", "quantities": [{"quantity": "the principal hyperfine coupling of ¹⁷O, for the shell and along the axis where it's largest in HSE06, in MHz", "methods_and_checks": ["These are calculated by DFT in VASP, in HSE06, a dielectric-dependent PBE0, r²SCAN and PBEsol, all at HSE06's static structure, with no spin–orbit coupling. Even in the hybrids, a small isotropic part can be off by tens of per cent or more for that reason, as each record's tests on radicals show. Each cell has one k-point. For the same spin density a coupling goes as 1/S. Against measured couplings, HSE06's median error in size was 7% for nuclei other than transition-metal guests' own, which passed our check, and 39% for those, which missed it: d³ and d⁵ ions were too small, and the d⁷ and d⁸ ions of Co, Ni and Cu too large."], "members": [{"member": "Al_Zr, S = 1/2", "note": "a small coupling of Zr is rough; perhaps not the lowest state", "HSE06": -308.0, "DD-PBE0": -300.0, "r²SCAN": -336.0, "PBEsol": -211.0}, {"member": "Cl_O, S = 1/2", "note": "on site 2 of O's 2 kinds (3 Zr at a mean 2.09 Å in the crystal); a small coupling of Zr is rough; the PAW file's error in its metal's a is large", "HSE06": -11.6, "DD-PBE0": -11.5, "r²SCAN": -15.2, "PBEsol": -9.0}, {"member": "F_O, S = 1/2", "note": "on site 2 of O's 2 kinds (3 Zr at a mean 2.09 Å in the crystal); a small coupling of Zr is rough; the PAW file's error in its metal's a is large", "HSE06": -10.8, "DD-PBE0": -10.7, "r²SCAN": -13.8, "PBEsol": -7.84}, {"member": "Ga_Zr, S = 1/2", "note": "a small coupling of Zr is rough; perhaps not the lowest state", "HSE06": -307.0, "DD-PBE0": -299.0, "r²SCAN": -333.0, "PBEsol": -203.0}, {"member": "La_Zr, S = 1/2", "note": "a small coupling of Zr is rough; perhaps not the lowest state", "HSE06": -227.0, "DD-PBE0": -220.0, "r²SCAN": -238.0, "PBEsol": -180.0}, {"member": "N_O, S = 1/2", "note": "on site 2 of O's 2 kinds (3 Zr at a mean 2.09 Å in the crystal); a small coupling of Zr is rough; never the lowest charge", "HSE06": -22.7, "DD-PBE0": -22.8, "r²SCAN": -26.2, "PBEsol": -24.5}, {"member": "Nb_Zr, S = 1/2", "note": "a small coupling of Zr is rough; the PAW file's error in its metal's a is large", "HSE06": 9.6, "DD-PBE0": 9.39, "r²SCAN": 6.48, "PBEsol": 8.9}, {"member": "Sc_Zr, S = 1/2", "note": "a small coupling of Zr is rough; perhaps not the lowest state", "HSE06": -291.0, "DD-PBE0": -281.0, "r²SCAN": -299.0, "PBEsol": -171.0}, {"member": "Ta_Zr, S = 1/2", "note": "a small coupling of Zr is rough; the PAW file's error in its metal's a is large", "HSE06": 8.6, "DD-PBE0": 8.16, "r²SCAN": 4.95, "PBEsol": 6.41}, {"member": "Y_Zr, S = 1/2", "note": "a small coupling of Zr is rough", "HSE06": -285.0, "DD-PBE0": -273.0, "r²SCAN": -283.0, "PBEsol": -159.0}], "agreement": {"margin": 1.0, "all methods": {"on_each_member's_sign": {"agree": 10, "disagree": 0}, "on_each_pair's_order": {"agree": 40, "disagree": 2, "too_close_to_tell": 3}}, "DD-PBE0 against HSE06": {"on_each_member's_sign": {"agree": 10, "disagree": 0}, "on_each_pair's_order": {"agree": 42, "disagree": 0, "too_close_to_tell": 3}, "mean_difference": 4.45, "mean_absolute_difference_as_percent_of_the_mean_size": 3.1, "mean_absolute_difference_in_changes_between_members_as_percent_of_their_mean_size": 3.4}, "r²SCAN against HSE06": {"on_each_member's_sign": {"agree": 10, "disagree": 0}, "on_each_pair's_order": {"agree": 42, "disagree": 0, "too_close_to_tell": 3}, "mean_difference": -8.79, "mean_absolute_difference_as_percent_of_the_mean_size": 6.2, "mean_absolute_difference_in_changes_between_members_as_percent_of_their_mean_size": 6.5}, "PBEsol against HSE06": {"on_each_member's_sign": {"agree": 10, "disagree": 0}, "on_each_pair's_order": {"agree": 40, "disagree": 2, "too_close_to_tell": 3}, "mean_difference": 49.5, "mean_absolute_difference_as_percent_of_the_mean_size": 34.0, "mean_absolute_difference_in_changes_between_members_as_percent_of_their_mean_size": 38.1}}}, {"quantity": "the principal hyperfine coupling of ⁹¹Zr, for the shell and along the axis where it's largest in HSE06, in MHz", "methods_and_checks": ["These are calculated by DFT in VASP, in HSE06, a dielectric-dependent PBE0, r²SCAN and PBEsol, all at HSE06's static structure, with no spin–orbit coupling. Even in the hybrids, a small isotropic part can be off by tens of per cent or more for that reason, as each record's tests on radicals show. Each cell has one k-point. For the same spin density a coupling goes as 1/S. Against measured couplings, HSE06's median error in size was 7% for nuclei other than transition-metal guests' own, which passed our check, and 39% for those, which missed it: d³ and d⁵ ions were too small, and the d⁷ and d⁸ ions of Co, Ni and Cu too large."], "members": [{"member": "Al_Zr, S = 1/2", "note": "a small coupling of Zr is rough; perhaps not the lowest state", "HSE06": 10.3, "DD-PBE0": 9.78, "r²SCAN": 10.1, "PBEsol": 8.28}, {"member": "Cl_O, S = 1/2", "note": "on site 2 of O's 2 kinds (3 Zr at a mean 2.09 Å in the crystal); a small coupling of Zr is rough; the PAW file's error in its metal's a is large", "HSE06": 82.4, "DD-PBE0": 88.7, "r²SCAN": 65.3, "PBEsol": 52.6}, {"member": "F_O, S = 1/2", "note": "on site 2 of O's 2 kinds (3 Zr at a mean 2.09 Å in the crystal); a small coupling of Zr is rough; the PAW file's error in its metal's a is large", "HSE06": 102.0, "DD-PBE0": 103.0, "r²SCAN": 83.8, "PBEsol": 63.7}, {"member": "Ga_Zr, S = 1/2", "note": "a small coupling of Zr is rough; perhaps not the lowest state", "HSE06": 11.0, "DD-PBE0": 10.4, "r²SCAN": 10.5, "PBEsol": 7.83}, {"member": "La_Zr, S = 1/2", "note": "a small coupling of Zr is rough; perhaps not the lowest state", "HSE06": 17.3, "DD-PBE0": 15.2, "r²SCAN": 13.4, "PBEsol": 13.1}, {"member": "N_O, S = 1/2", "note": "on site 2 of O's 2 kinds (3 Zr at a mean 2.09 Å in the crystal); a small coupling of Zr is rough; never the lowest charge", "HSE06": 16.1, "DD-PBE0": 15.6, "r²SCAN": 16.5, "PBEsol": 13.7}, {"member": "Nb_Zr, S = 1/2", "note": "a small coupling of Zr is rough; the PAW file's error in its metal's a is large", "HSE06": -13.6, "DD-PBE0": -13.9, "r²SCAN": -12.0, "PBEsol": -15.3}, {"member": "Sc_Zr, S = 1/2", "note": "a small coupling of Zr is rough; perhaps not the lowest state", "HSE06": 12.5, "DD-PBE0": 11.4, "r²SCAN": 11.1, "PBEsol": 8.15}, {"member": "Ta_Zr, S = 1/2", "note": "a small coupling of Zr is rough; the PAW file's error in its metal's a is large", "HSE06": -13.9, "DD-PBE0": -14.0, "r²SCAN": -11.6, "PBEsol": -14.2}, {"member": "Y_Zr, S = 1/2", "note": "a small coupling of Zr is rough", "HSE06": 11.8, "DD-PBE0": 11.2, "r²SCAN": 10.9, "PBEsol": 7.69}], "agreement": {"margin": 1.0, "all methods": {"on_each_member's_sign": {"agree": 10, "disagree": 0}, "on_each_pair's_order": {"agree": 37, "disagree": 1, "too_close_to_tell": 7}}, "DD-PBE0 against HSE06": {"on_each_member's_sign": {"agree": 10, "disagree": 0}, "on_each_pair's_order": {"agree": 39, "disagree": 0, "too_close_to_tell": 6}, "mean_difference": 0.148, "mean_absolute_difference_as_percent_of_the_mean_size": 4.5, "mean_absolute_difference_in_changes_between_members_as_percent_of_their_mean_size": 5.3}, "r²SCAN against HSE06": {"on_each_member's_sign": {"agree": 10, "disagree": 0}, "on_each_pair's_order": {"agree": 37, "disagree": 1, "too_close_to_tell": 7}, "mean_difference": -3.79, "mean_absolute_difference_as_percent_of_the_mean_size": 16.0, "mean_absolute_difference_in_changes_between_members_as_percent_of_their_mean_size": 19.3}, "PBEsol against HSE06": {"on_each_member's_sign": {"agree": 10, "disagree": 0}, "on_each_pair's_order": {"agree": 37, "disagree": 0, "too_close_to_tell": 8}, "mean_difference": -9.04, "mean_absolute_difference_as_percent_of_the_mean_size": 31.1, "mean_absolute_difference_in_changes_between_members_as_percent_of_their_mean_size": 31.5}}}]}